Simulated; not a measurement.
{"formula": "Ti2Ni2Ga", "space_group": "P4_2/mnm", "property": "orbital make-up of the electronic states", "method": {"name": "r²SCAN, with Löwdin's projections of the states", "program": "our DFT code", "known_error": "In our tests on 61 crystals, our DFT code and VASP agreed within 0.05 eV on a centre and 1 point on a share nine times in ten, but another choice of orbitals often changes a share by 10 to 60% of itself, and typically moves a centre by 0.1 eV, or by 0.3 for an early metal's d and 0.7 for a metal's p."}, "notes": ["Our DFT code projects the states on free atoms' orbitals, made orthogonal by Löwdin's method, and our own script averages over energy, so counts and shares are approximate.", "A shell's centre is the mean energy of the middle 80% of its filled states, over all its element's atoms, and its marks are the means around their 10% and 90% points. Its count includes its share of the bonds, so a formally empty shell has one too.", "Energies are from the Fermi level, and states are counted down to −12 eV, or −17 for Ti 3d, Ga 4s and Ga 4p. A shell may have gaps between its marks, so its centre is a mean and needn't be a level. Weight in a distant band can pull a mark far out, and the centre too.", "Densities of states are of both spins, and are converged to about 5%, except beside narrow peaks and in dips. Those at the Fermi level are averaged over about 0.1 eV, so beside a steep edge they take in its tail.", "The rest of the states lies in shells that aren't named, such as most elements' outer s, or in no orbital, as between the atoms. Most metals' empty p shells aren't projected on, so their neighbours' counts and shares take in part of that weight."], "structure": {"cell": {"a": 6.648, "c": 6.168}, "sites": [["Ti", "4f", 0.1559, 0.1559, 0], ["Ti", "4g", 0.3139, 0.6861, 0], ["Ni", "8j", 0.3712, 0.3712, 0.2164], ["Ga", "4d", 0, 0.5, 0.25]], "relaxed_in": "r²SCAN", "starting_structure": "a guess, made by putting other elements into another crystal's structure, and relaxing or resizing it with learned potentials"}, "values": {"filled_shells": {"Ti 3d": {"electrons_per_atom": 2.9, "centre_eV": -2.05, "lower_mark_eV": -4.4, "upper_mark_eV": -0.3}, "Ni 3d": {"electrons_per_atom": 8.8, "centre_eV": -2.43, "lower_mark_eV": -3.6, "upper_mark_eV": -1.2}, "Ga 4s": {"electrons_per_atom": 1.2, "centre_eV": -6.93, "lower_mark_eV": -8.8, "upper_mark_eV": -2.9}, "Ga 4p": {"electrons_per_atom": 2.7, "centre_eV": -3.07, "lower_mark_eV": -6.1, "upper_mark_eV": -0.5}}, "states_at_the_fermi_level_per_eV_per_atom": 0.68, "mean_states_per_eV_per_atom_in_ranges_from_the_fermi_level": {"−1.5 to 0 eV": 0.88, "−0.3 to 0 eV": 0.91, "0 to 0.3 eV": 0.53, "0 to 1.5 eV": 0.73}, "shares_at_the_fermi_level_percent": {"Ti 3d": 55, "Ni 3d": 20, "Ga 4p": 10, "the rest": 14}, "states_at_the_fermi_level_per_eV_per_atom_of_its_element": {"Ti 3d": 0.94, "Ni 3d": 0.34, "Ga 4s": 0.017, "Ga 4p": 0.32}}, "ground_state": {"method": "r²SCAN", "program": "our DFT code", "energy_above_hull_meV_per_atom": 0, "magnetic_order": "none"}, "notes_on_the_results": {"notes": ["Within 1.5 eV of the Fermi level the density of states, per eV and atom and averaged over about 0.1 eV, is highest (1.28) at +1.45 eV. Within 1.5 eV of the Fermi level it is lowest (0.40) at +0.65 eV."]}, "run_times": {"this_property": ["Our DFT code, r²SCAN single point with density of states (20 atoms, 6×6×6 k-mesh, 1,100-point k-mesh for the density of states): 84 s on 16 vCPUs (Intel Xeon)."]}}